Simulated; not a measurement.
{"formula": "Ga2AsS4", "space_group": "P4/nnc", "property": "effective masses", "method": {"name": "r²SCAN without spin–orbit coupling or phonons, as the bare bands' conductivity masses, averaged over each edge's carriers at 300 K", "program": "The DFT code and BoltzTraP2 26.3.1"}, "notes": ["A carrier's mass is the harmonic mean over directions.", "The distance to the next band is the least at one k-point, among the states within 0.1 eV of the edge.", "Spin–orbit coupling splits a degenerate valence top, and can make the holes' density-of-states mass lighter.", "The remaining notes are on the crystal's structure and ground state.", "The gap in r²SCAN is typically 20 to 30% too narrow, by our tests."], "caution": "Some of these results are doubtful; see the notes after them.", "structure": {"origin_choice": 2, "cell": {"a": 7.228, "c": 12.093}, "sites": [["Ga", "4c", 0.25, 0.75, 0.75], ["Ga", "4d", 0.25, 0.75, 0], ["As", "4e", 0.25, 0.25, 0.138], ["S", "16k", 0.0745, 0.5886, 0.6264]], "relaxed_in": "r²SCAN", "starting_structure": "a guess, made by putting other elements into another crystal's structure, and relaxing or resizing it with learned potentials"}, "values": {"electron_mass_mₑ": 3.2, "electron_masses_by_direction_mₑ": {"in the ab plane": 3.1, "along c": 3.5}, "electron_density_of_states_mass_mₑ": 9.3, "effective_density_of_conduction_states_at_300_K_per_cm3": 7.1e+20, "conduction_bottom_at": "X", "distance_to_the_next_conduction_band_eV": 0.0, "hole_mass_mₑ": 2.5, "hole_masses_by_direction_mₑ": {"in the ab plane": 1.8, "along c": 8.4}, "hole_density_of_states_mass_mₑ": 4.1, "effective_density_of_valence_states_at_300_K_per_cm3": 2.1e+20, "valence_top_at": "A", "distance_to_the_next_valence_band_eV": 0.0}, "ground_state": {"method": "r²SCAN", "program": "dft", "energy_above_hull_meV_per_atom": 64, "magnetic_order": "none"}, "notes_on_the_results": {"notes": ["Two bands meet at the conduction bottom, to within 5 meV.", "Two bands meet at the valence top, to within 5 meV."], "on_the_method": {"known_error": "We have no test on bands as narrow as its electrons', whose masses depend strongly on the functional, and whose real carriers often hop as small polarons, while in our tests the holes' masses of nine semiconductors were 13% off HSE06's."}}, "run_times": {"this_property": ["r²SCAN single point with band energies, 6 runs (28 atoms, 16 k-points): from 12 s (bands at 18 k-points) to 2.1 min (bands at 320 k-points) on 16 vCPUs (AMD EPYC), summing to 6.1 min.", "r²SCAN single point with band energies (28 atoms, 16 k-points, bands at 2 k-points): 17 s on 4 vCPUs (AMD EPYC).", "BoltzTraP2, band interpolation and Boltzmann transport (28 atoms, 10 bands, 456 irreducible k-points): 7 s on 4 vCPUs (AMD EPYC).", "Together these used 99 vCPU-minutes."]}}